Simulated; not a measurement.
{"material": "P-6m2 GaSe(0001) on R-3m SnSb₂Te₄(0001)", "family": "junctions of semiconductors and insulators", "design": {"substrate": "SnSb2Te4", "film": "GaSe", "fit": 1}, "method": "One abrupt interface between two stoichiometric slabs in vacuum, at 0 K, with the film strained to the substrate. Indices are on the axes of each space group's standard setting. Each crystal was relaxed beforehand in r²SCAN+rVV10 in VASP. The learned potential PET-MAD ranked its faces and endings, and with D3 chose the arrangement, and but for magnetic metals and some other magnets set the film's thinning and inner displacements and each slab's far face, which DFT holds as they are. r²SCAN+rVV10 in our DFT code (PAW, 480 eV, dipole correction) relaxed up to 6 Å on each side of the interface, and the same atoms of each slab alone, for up to three pairs of endings. The values are those of the pair with the highest work of separation less the cost of its two cuts, which is the potential's less what the bare slabs gain in DFT. Band edges are those of the unstrained bulk crystals in HSE06, plus any spin–orbit shift from r²SCAN in VASP, lined up by the atoms' potentials in each slab's middle, and followed to the interface along any field there.", "check_against_measurements": {"summary": "The valence offsets were compared with published measurements on 103 pairs, whatever face was measured, and the conduction offsets on 40, many of them derived from measured gaps. They were 0.91 and 0.93 eV off (root mean square). Half of the valence offsets were within 0.38 eV, but 19 missed by over 1 eV, and the worst by 3.9 eV. Sorted afterwards, those with a face that is said to be made neutral by a partly filled plane, or with a warning of a field, did no better than predicting no change, and those with a gap of over 6 eV were about 1.2 eV off. The work and the dipole are unchecked. About a fifth of the library was added after this comparison: most of its magnets, ordered alloys and semimetals, every crystal of over 24 atoms, and those with Pr, Nd or a noble gas.", "properties": {"valence offset": {"bar": "missed, with a mean error in a change of 0.92 eV, against a bar of 0.35 and 1.76 for predicting no change", "least_change_taken_as_resolved": "0.95 eV"}, "conduction offset": {"bar": "missed, with a mean error in a change of 0.70 eV, against a bar of 0.35 and 1.42 for predicting no change", "least_change_taken_as_resolved": "0.95 eV"}}}, "known_limit": "Our DFT code often warns that a k-mesh, which is shifted off Γ, lacks the crystal's symmetry. For 107 bulk crystals with that warning, the HSE06 gaps were within 0.1 eV of VASP's. Its effect on the slabs is untested.", "warnings": ["Spin–orbit coupling may close or invert SnSb₂Te₄'s gap, which these edges don't allow for, so they may be out by a few tenths of an eV.", "Nothing tests how far the two crystals would react in time, or whether this interface could be grown. Other faces, endings or oxygen contents can give very different values."], "substrate": {"formula": "SnSb2Te4", "space_group": "R-3m", "lattice_lengths_A": [4.333, 4.333, 42.31], "face": "(0001)", "cells_in_the_ending": 1, "outer_planes_before_relaxing": "Te, Sb at 1.7 Å", "on_the_relaxed_bare_face": "each element's outermost atom lies at a depth of 0.0 Å for Te, 1.7 Å for Sb and 5.5 Å for Sn", "hse06_gap_eV": 0.22, "r2scan_rvv10_gap_without_spin_orbit_coupling_eV": 0.43, "spin_orbit_coupling_included": true, "bare_ionisation_energy_eV": 4.77, "bare_electron_affinity_eV": 4.56}, "film": {"formula": "GaSe", "space_group": "P-6m2", "lattice_lengths_A": [3.76, 3.76, 16.028], "face": "(0001)", "cells_in_the_ending": 1, "outer_planes_before_relaxing": "Se, Ga at 1.2 Å", "on_the_relaxed_bare_face": "each element's outermost atom lies at a depth of 0.0 Å for Se and 1.2 Å for Ga", "note": "The lattice lengths are the unstrained crystal's, and the bare levels the strained film's.", "hse06_gap_eV": 1.78, "r2scan_rvv10_gap_without_spin_orbit_coupling_eV": 1.39, "spin_orbit_coupling_included": true, "bare_ionisation_energy_eV": 5.43, "bare_electron_affinity_eV": 3.65}, "fit": "4 cells of GaSe(0001) on 3 of SnSb₂Te₄(0001), with [11-20] along [10-10], in 48.8 Å² and 106 atoms; the film is strained by −0.2% and −0.2% in the plane and +0.2% along its normal", "values": {"valence_offset_eV": -0.68, "conduction_offset_eV": 0.89, "work_of_separation_J_per_m2": 0.22, "shortest_distance_across_A": 3.74, "interface_dipole_eV": -0.02, "alignment": "straddling (type I), with the lower conduction edge in SnSb₂Te₄ and the higher valence edge in SnSb₂Te₄"}, "standard_errors": {"valence_offset_eV": 0.01, "conduction_offset_eV": 0.01, "shortest_distance_across_A": 0.01}, "definitions": {"valence_offset_eV": "The film's valence edge less the substrate's.", "conduction_offset_eV": "The film's conduction edge less the substrate's.", "work_of_separation_J_per_m2": "The energy to part the interface into two relaxed slabs, with the film still strained.", "shortest_distance_across_A": "The shortest distance between an atom of the substrate and one of the film.", "interface_dipole_eV": "How far joining raises the film's levels against the substrate's, from where a common vacuum level puts them.", "standard_errors": "Rough allowances for tied endings, a field in a slab, charge in r²SCAN's bands or a semimetal's gap on the k-mesh. They aren't statistical, and leave out the method's own error."}, "search": ["the learned potential PET-MAD, with D3's dispersion, relaxed 32 placings of 2 pairs of endings, and has a work of separation of 0.23 J/m² for this one", "SnSb₂Te₄ ends, before relaxing and in one cell of its face, in Te, Sb at 1.7 Å", "GaSe ends, before relaxing and in one cell of its face, in Se, Ga at 1.2 Å"], "other_endings": ["in the same DFT with GaSe ending in another arrangement of the same planes, which ranks 0.00 J/m² behind: valence offset −0.66 eV, conduction offset +0.91 eV, dipole −0.02 eV and work of separation 0.22 J/m², with a bare ionisation energy of 5.41 eV for GaSe and Se–Te nearest across (its joined cell's furthest atom, of Te, moved 0.04 Å)", "another pair of endings ties with the first, in this ranking or in the potential's alone, so its values could have come first"], "bonding": "shortest distance across 3.74 Å (Se–Te, the film's atom first); contacts within 1.17 times their covalent radii and 0.7 Å of both atoms' shortest: none", "structure": {"cell_A": [[0.0, 7.505, 0.0], [-6.499, -3.752, 0.0], [0.0, 0.0, 71.68]], "symbols": "Te Sb Te Sn Te Sb Te Te Sb Te Sn Te Sb Te Te Sb Te Sn Te Sb Te Te Sb Te Sn Te Sb Te Te Sb Te Sn Te Sb Te Te Sb Te Sn Te Sb Te Se Ga Ga Se Se Ga Ga Se Se Ga Ga Se Se Ga Ga Se Se Ga Ga Se Se Ga Ga Se Se Ga Ga Se Se Ga Ga Se Se Ga Ga Se Se Ga Ga Se Se Ga Ga Se Se Ga Ga Se Se Ga Ga Se Se Ga Ga Se Se Ga Ga Se Se Ga Ga Se", "substrate_atoms": 42, "positions_from_the_learned_potential_A": [[-2.16, 1.25, 7.08], [-4.33, 0.01, 8.74], [-4.33, 2.5, 10.72], [-2.17, 1.25, 12.6], [-4.33, 0.0, 14.48], [-4.33, 2.5, 16.45], [-2.17, 1.25, 18.11], [-4.33, 0.0, 21.19], [-4.33, 2.5, 22.84], [-2.17, 1.25, 24.82], [-4.33, -0.0, 26.7], [-4.32, 2.51, 28.56], [-2.17, 1.25, 30.55], [-2.13, 3.78, 32.2], [-4.33, -2.5, 7.08], [-6.5, -3.75, 8.74], [-0.0, 2.5, 10.72], [-4.33, 5.0, 12.6], [-6.5, 3.75, 14.48], [-0.0, 2.5, 16.45], [-4.33, 5.0, 18.11], [-6.5, 3.75, 21.19], [-6.5, -1.25, 22.84], [-4.33, 5.0, 24.82], [0.0, 0.0, 26.7], [-0.0, 2.49, 28.56], [-4.34, 5.0, 30.55], [-4.37, 0.02, 32.21], [-6.5, 1.25, 7.08], [-2.16, 3.76, 8.74], [-2.17, -1.25, 10.72], [-6.5, 1.25, 12.6], [-2.17, 3.75, 14.48], [-2.17, 6.25, 16.45], [-0.0, 5.0, 18.11], [-2.17, 3.75, 21.19], [-2.17, 6.25, 22.84], [-0.0, 5.0, 24.82], [-2.17, 3.75, 26.7], [-2.18, -1.24, 28.56], [-0.0, 5.0, 30.54], [-0.01, 7.47, 32.21], [-0.99, -0.5, 64.6], [-3.16, -0.5, 63.44], [-3.15, -0.5, 61.0], [-0.99, -0.5, 59.84], [-3.15, -0.5, 56.55], [-2.07, 1.38, 55.39], [-2.06, 1.38, 52.96], [-3.15, -0.5, 51.8], [-0.98, -0.5, 48.52], [-3.15, -0.5, 47.36], [-3.15, -0.5, 44.93], [-0.99, -0.5, 43.77], [-3.15, -0.5, 40.49], [-2.07, 1.38, 39.33], [-2.07, 1.37, 36.89], [-3.14, -0.51, 35.73], [-0.99, 3.26, 64.6], [-3.16, 3.25, 63.44], [-3.15, 3.25, 61.0], [-0.99, 3.26, 59.84], [-3.15, 3.25, 56.55], [-2.07, 5.13, 55.39], [-2.06, 5.13, 52.96], [-3.15, 3.26, 51.8], [-0.98, 3.25, 48.52], [-3.15, 3.25, 47.36], [-3.15, 3.26, 44.93], [-0.99, 3.26, 43.77], [-3.15, 3.25, 40.49], [-2.07, 5.13, 39.32], [-2.07, 5.11, 36.88], [-3.18, 3.24, 35.74], [-4.24, -2.37, 64.6], [-6.41, -2.37, 63.44], [-6.4, -2.37, 61.0], [-4.24, -2.37, 59.84], [-6.4, -2.38, 56.55], [-5.32, -0.5, 55.39], [-5.31, -0.5, 52.96], [-6.4, -2.37, 51.8], [-4.23, -2.38, 48.52], [-6.4, -2.38, 47.36], [-6.4, -2.37, 44.93], [-4.24, -2.37, 43.77], [-6.4, -2.38, 40.49], [-5.32, -0.5, 39.32], [-5.31, -0.49, 36.88], [-6.41, -2.35, 35.72], [-4.24, 1.38, 64.6], [-6.41, 1.38, 63.44], [-6.4, 1.38, 61.0], [-4.24, 1.38, 59.84], [-6.4, 1.38, 56.55], [-5.32, 3.25, 55.39], [-5.31, 3.26, 52.96], [-6.4, 1.38, 51.8], [-4.23, 1.38, 48.52], [-6.4, 1.38, 47.36], [-6.4, 1.38, 44.93], [-4.24, 1.38, 43.77], [-6.4, 1.38, 40.49], [-5.32, 3.25, 39.32], [-5.35, 3.25, 36.88], [-6.41, 1.37, 35.7]], "relaxed_positions_A": [[-2.16, 1.25, 7.08], [-4.33, 0.01, 8.74], [-4.33, 2.5, 10.72], [-2.17, 1.25, 12.6], [-4.33, 0.0, 14.48], [-4.33, 2.5, 16.45], [-2.17, 1.25, 18.11], [-4.33, 0.0, 21.19], [-4.33, 2.5, 22.84], [-2.17, 1.25, 24.82], [-4.33, 0.0, 26.7], [-4.32, 2.51, 28.58], [-2.17, 1.25, 30.56], [-2.14, 3.77, 32.2], [-4.33, -2.5, 7.08], [-6.5, -3.75, 8.74], [-0.0, 2.5, 10.72], [-4.33, 5.0, 12.6], [-6.5, 3.75, 14.48], [0.0, 2.5, 16.45], [-4.33, 5.0, 18.11], [-6.5, 3.75, 21.19], [-6.5, -1.25, 22.84], [-4.33, 5.0, 24.82], [0.0, 0.0, 26.7], [-0.0, 2.49, 28.59], [-4.34, 5.0, 30.56], [-4.37, 0.02, 32.21], [-6.5, 1.25, 7.08], [-2.16, 3.76, 8.74], [-2.17, -1.25, 10.72], [-6.5, 1.25, 12.6], [-2.17, 3.75, 14.48], [-2.17, 6.25, 16.45], [0.0, 5.0, 18.11], [-2.17, 3.75, 21.19], [-2.17, 6.25, 22.84], [0.0, 5.0, 24.82], [-2.17, 3.75, 26.7], [-2.18, -1.24, 28.58], [-0.0, 5.0, 30.55], [-0.0, 7.47, 32.21], [-1.0, -0.5, 64.61], [-3.16, -0.5, 63.45], [-3.16, -0.5, 61.01], [-0.99, -0.5, 59.85], [-3.16, -0.5, 56.56], [-2.07, 1.37, 55.4], [-2.07, 1.38, 52.97], [-3.15, -0.5, 51.81], [-0.99, -0.5, 48.53], [-3.15, -0.5, 47.37], [-3.16, -0.5, 44.94], [-0.99, -0.5, 43.78], [-3.16, -0.5, 40.49], [-2.07, 1.38, 39.34], [-2.07, 1.37, 36.91], [-3.14, -0.51, 35.75], [-1.0, 3.25, 64.61], [-3.16, 3.25, 63.45], [-3.16, 3.25, 61.01], [-0.99, 3.25, 59.85], [-3.16, 3.25, 56.56], [-2.07, 5.13, 55.4], [-2.07, 5.13, 52.97], [-3.15, 3.26, 51.81], [-0.99, 3.25, 48.53], [-3.15, 3.25, 47.37], [-3.16, 3.25, 44.94], [-0.99, 3.25, 43.78], [-3.16, 3.25, 40.49], [-2.07, 5.13, 39.33], [-2.07, 5.12, 36.9], [-3.18, 3.24, 35.76], [-4.25, -2.37, 64.61], [-6.41, -2.38, 63.45], [-6.41, -2.38, 61.01], [-4.24, -2.37, 59.85], [-6.41, -2.38, 56.56], [-5.32, -0.5, 55.4], [-5.32, -0.5, 52.97], [-6.4, -2.37, 51.81], [-4.24, -2.38, 48.53], [-6.4, -2.38, 47.37], [-6.41, -2.37, 44.94], [-4.24, -2.37, 43.78], [-6.41, -2.38, 40.49], [-5.32, -0.5, 39.33], [-5.31, -0.49, 36.9], [-6.41, -2.36, 35.74], [-4.25, 1.38, 64.61], [-6.41, 1.38, 63.45], [-6.41, 1.38, 61.01], [-4.24, 1.38, 59.85], [-6.41, 1.38, 56.56], [-5.32, 3.25, 55.4], [-5.32, 3.26, 52.97], [-6.4, 1.38, 51.81], [-4.24, 1.38, 48.53], [-6.4, 1.37, 47.37], [-6.41, 1.38, 44.94], [-4.24, 1.38, 43.78], [-6.41, 1.38, 40.49], [-5.33, 3.25, 39.33], [-5.34, 3.25, 36.9], [-6.41, 1.37, 35.72]], "largest_force_eV_per_A": 0.017}, "run_times": ["structure search with the learned potential PET-MAD and D3 (106 atoms): 109 s on 16 vCPUs (AMD EPYC).", "r²SCAN+rVV10 potentials and edges of a bulk crystal in our DFT code, 2 runs (7 to 8 atoms): 5 to 6 s each on 16 vCPUs (AMD EPYC).", "HSE06 band edges of a bulk crystal in our DFT code, 2 runs (7 to 8 atoms): 9 to 11 s each on 16 vCPUs (AMD EPYC).", "r²SCAN+rVV10 relaxation of a slab in our DFT code, 5 runs (42 to 106 atoms): 56 to 463 s each on 16 vCPUs (AMD EPYC, Intel Xeon).", "r²SCAN+rVV10 single point of a slab in our DFT code, 5 runs (42 to 106 atoms): 21 to 461 s each on 16 vCPUs (AMD EPYC, Intel Xeon)."]}